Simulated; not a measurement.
{"material": "amorphous As₂₇Si₅S₅₅.₈Te₁₂.₂", "family": "chalcogenide glasses", "design": {"Ge": 0, "As": 27, "Sb": 0, "Si": 5, "Ga": 0, "chalcogens": {"S": 82, "Te": 18}}, "nominal_atomic_percent": {"As": 27, "Si": 5, "S": 55.76, "Te": 12.24}, "method": "One small cell of this glass, which a learned potential quenched from the melt. r²SCAN-D3 in the DFT code relaxed the atoms without spin, in a cell whose volume the potential had set, and HSE06 was run on the result. A gap lies between a cell's highest filled and lowest empty levels at Γ. The gap without tail states leaves about four orbitals per hundred atoms out of each band. The formation energy is from the elements' crystals, with no correction. The quench is many orders of magnitude faster than any real melt's, and the glass has no hydrogen or pores, so a deposited film may be denser or lighter. This composition may crystallise or unmix when it is really melted. In tests r²SCAN-D3 lowered the potential's resting cells by 20 to 75 meV/atom, so the potential's structures are approximate.", "check_against_measurements": "None of these values has been checked against measurements.", "atoms_in_the_cell": {"As": 22, "S": 45, "Si": 4, "Te": 10}, "shows_crystalline_order": false, "formation_energy_ev_per_atom": -0.117, "r2scan_gap_ev": 1.154, "r2scan_gap_without_tail_states_ev": 1.838, "hse06_gap_ev": 1.62, "hse06_gap_without_tail_states_ev": 2.397, "relaxation": {"converged": true, "steps": 22, "energy_change_ev": -2.003, "largest_force_left_ev_per_angstrom": 0.049}, "structure_from_the_learned_potential": {"cubic_cell_side_angstrom": 13.244, "positions_angstrom": {"As": [[10.008, 10.208, 2.387], [0.869, 6.839, 7.627], [12.06, 8.937, 9.705], [3.444, 4.885, 8.876], [11.518, 0.326, 4.038], [9.478, 3.09, 5.097], [1.286, 2.191, 9.058], [12.366, 4.297, 2.811], [0.04, 5.613, 9.79], [7.743, 1.121, 11.358], [7.804, 8.371, 0.334], [2.791, 12.826, 2.502], [6.92, 8.815, 5.617], [4.963, 9.225, 3.116], [1.653, 5.349, 12.985], [9.655, 5.241, 12.824], [2.089, 5.924, 3.456], [5.347, 9.463, 8.843], [5.475, 5.651, 2.902], [4.242, 12.061, 5.613], [6.297, 3.948, 13.01], [2.385, 1.915, 12.388]], "S": [[1.149, 6.845, 11.313], [10.332, 9.576, 8.342], [9.802, 1.659, 3.358], [9.053, 11.929, 6.414], [0.676, 3.428, 12.317], [1.466, 10.131, 11.464], [9.745, 3.445, 9.829], [8.292, 3.906, 0.84], [7.75, 2.999, 10.085], [7.443, 10.64, 0.048], [1.624, 0.3, 7.823], [0.575, 4.622, 4.529], [7.047, 10.782, 9.582], [11.498, 13.094, 8.763], [4.883, 3.914, 1.548], [3.21, 1.988, 10.255], [12.177, 9.99, 2.937], [2.092, 3.646, 7.501], [2.271, 11.836, 4.467], [1.387, 1.402, 2.715], [6.009, 1.692, 12.674], [3.601, 10.939, 8.812], [1.512, 11.319, 1.411], [5.745, 11.844, 4.002], [7.169, 8.738, 3.354], [8.141, 6.026, 11.27], [8.373, 8.065, 11.38], [12.768, 0.843, 2.162], [0.882, 0.253, 12.047], [0.559, 8.966, 8.244], [12.579, 11.4, 6.261], [4.643, 8.601, 5.286], [11.374, 6.777, 9.556], [4.095, 11.88, 12.219], [4.33, 7.307, 1.84], [10.582, 3.47, 11.667], [5.338, 4.374, 7.715], [12.479, 1.618, 5.683], [9.955, 8.344, 1.101], [3.915, 5.053, 4.48], [7.328, 3.604, 4.644], [9.059, 11.206, 12.202], [3.09, 6.927, 7.957], [7.473, 6.637, 5.926], [4.647, 8.608, 10.845]], "Si": [[10.835, 11.463, 7.521], [12.882, 0.072, 7.136], [3.48, 10.359, 10.841], [2.005, 11.797, 12.652]], "Te": [[8.217, 0.748, 7.386], [10.247, 5.386, 3.906], [12.891, 6.341, 1.19], [4.249, 1.477, 5.626], [6.286, 13.069, 9.353], [1.586, 8.173, 4.887], [6.812, 6.21, 8.219], [10.665, 12.039, 0.558], [12.071, 8.168, 4.507], [6.566, 1.252, 4.217]]}}, "structure_relaxed_by_dft": {"cubic_cell_side_angstrom": 13.244, "positions_angstrom": {"As": [[10.144, 10.476, 1.991], [0.657, 6.903, 7.811], [12.006, 9.189, 9.825], [3.498, 5.028, 8.869], [11.574, 0.325, 4.125], [9.699, 3.355, 4.914], [1.307, 2.236, 9.234], [12.29, 4.408, 2.592], [13.23, 5.689, 9.933], [7.586, 0.888, 11.795], [7.733, 8.877, 0.033], [3.017, 13.007, 2.722], [6.798, 8.866, 5.484], [5.235, 8.95, 2.671], [1.651, 5.268, 13.12], [9.0, 5.348, 13.071], [1.958, 5.99, 3.444], [5.305, 9.438, 8.882], [5.363, 5.348, 3.16], [4.59, 12.078, 5.552], [5.79, 3.533, 0.102], [2.366, 1.953, 12.552]], "S": [[1.637, 6.506, 11.22], [10.477, 9.368, 8.116], [9.955, 1.758, 3.311], [9.285, 11.372, 5.874], [0.596, 3.362, 12.55], [1.496, 10.16, 11.734], [9.056, 3.418, 10.107], [7.696, 4.127, 1.206], [7.139, 2.76, 10.571], [7.753, 11.095, 12.733], [1.561, 0.266, 8.064], [0.312, 4.848, 4.468], [7.158, 10.756, 9.216], [11.248, 12.94, 8.499], [4.537, 3.55, 2.01], [3.212, 2.128, 10.421], [12.253, 10.038, 2.537], [2.125, 3.648, 7.648], [2.52, 11.917, 4.623], [1.467, 1.498, 2.744], [6.01, 1.257, 0.169], [3.632, 10.961, 8.873], [1.897, 11.372, 1.629], [5.923, 11.874, 3.78], [7.416, 8.554, 3.319], [7.382, 6.07, 11.629], [8.131, 7.927, 11.224], [12.879, 0.839, 2.246], [0.895, 0.275, 12.204], [0.71, 8.94, 8.779], [12.841, 11.309, 6.212], [4.59, 8.767, 4.851], [11.462, 7.01, 10.298], [4.131, 12.012, 12.201], [4.564, 6.996, 1.75], [10.034, 3.619, 11.86], [5.392, 4.397, 7.726], [12.629, 1.553, 5.702], [9.898, 8.665, 0.62], [3.699, 5.248, 4.698], [7.472, 3.409, 5.098], [9.539, 11.289, 11.741], [2.927, 6.878, 7.67], [7.422, 6.717, 5.841], [4.699, 8.719, 10.983]], "Si": [[10.951, 11.233, 7.237], [12.912, 13.219, 7.141], [3.455, 10.425, 10.929], [2.104, 11.872, 12.838]], "Te": [[8.054, 0.115, 6.558], [10.023, 5.467, 3.342], [12.757, 6.383, 0.948], [4.577, 1.516, 5.493], [6.627, 13.085, 9.5], [1.527, 8.392, 4.621], [7.094, 6.038, 8.122], [11.054, 12.21, 0.176], [12.073, 8.359, 4.322], [6.923, 1.077, 4.097]]}}, "run_times": ["a learned potential's quench at 0.5 K/ps in LAMMPS, 4 melts to a run, 4 runs (400 atoms): 5,717 to 7,730 s each on 4 vCPUs (AMD EPYC).", "a learned potential's quench of 6 small cells in LAMMPS (81 atoms): 196 s on 4 vCPUs (AMD EPYC).", "r²SCAN-D3 relaxation, 6 runs (81 to 82 atoms): 97 to 354 s each on 16 vCPUs (AMD EPYC, Intel Xeon).", "r²SCAN-D3 single point, 6 runs (81 to 82 atoms): 7 to 33 s each on 16 vCPUs (AMD EPYC, Intel Xeon).", "HSE06 single point, 6 runs (81 to 82 atoms): 17 to 58 s each on 16 vCPUs (AMD EPYC, Intel Xeon)."]}